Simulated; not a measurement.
{"material": "Ia-3 Gd₂O₃(110) on Pnma GdAlO₃(001)", "family": "junctions of semiconductors and insulators", "design": {"substrate": "GdAlO3", "film": "Gd2O3", "fit": 1}, "method": "One abrupt interface between two stoichiometric slabs in vacuum, at 0 K, with the film strained to the substrate. Indices are on the axes of each space group's standard setting. Each crystal was relaxed beforehand in r²SCAN+rVV10 in VASP. The learned potential PET-MAD ranked its faces and endings, and with D3 chose the arrangement, and but for magnetic metals and some other magnets set the film's thinning and inner displacements and each slab's far face, which DFT holds as they are. r²SCAN+rVV10 in our DFT code (PAW, 480 eV, dipole correction) relaxed up to 6 Å on each side of the interface, and the same atoms of each slab alone, for up to three pairs of endings. The values are those of the pair with the highest work of separation less the cost of its two cuts, which is the potential's less what the bare slabs gain in DFT. Band edges are those of the unstrained bulk crystals in HSE06, plus any spin–orbit shift from r²SCAN in VASP, lined up by the atoms' potentials in each slab's middle, and followed to the interface along any field there.", "check_against_measurements": {"summary": "The valence offsets were compared with published measurements on 103 pairs, whatever face was measured, and the conduction offsets on 40, many of them derived from measured gaps. They were 0.91 and 0.93 eV off (root mean square). Half of the valence offsets were within 0.38 eV, but 19 missed by over 1 eV, and the worst by 3.9 eV. Sorted afterwards, those with a face that is said to be made neutral by a partly filled plane, or with a warning of a field, did no better than predicting no change, and those with a gap of over 6 eV were about 1.2 eV off. The work and the dipole are unchecked. About a fifth of the library was added after this comparison: most of its magnets, ordered alloys and semimetals, every crystal of over 24 atoms, and those with Pr, Nd or a noble gas.", "properties": {"valence offset": {"bar": "missed, with a mean error in a change of 0.92 eV, against a bar of 0.35 and 1.76 for predicting no change", "least_change_taken_as_resolved": "0.95 eV"}, "conduction offset": {"bar": "missed, with a mean error in a change of 0.70 eV, against a bar of 0.35 and 1.42 for predicting no change", "least_change_taken_as_resolved": "0.95 eV"}}}, "known_limit": "Where our DFT code holds a lanthanide's 4f shell in the core, it uses pslibrary's PAW files with an added f projector. That projector was set by agreement with VASP, so a repeat in VASP isn't wholly independent.", "warnings": ["The 4f electrons of Gd are held in the core, as for a trivalent atom, by pslibrary's PAW files with an added f projector that was set by agreement with VASP.", "Only those faces of Gd₂O₃ that have small cells were tried, so it may have one of lower energy.", "Nothing tests how far the two crystals would react in time, or whether this interface could be grown. Other faces, endings or oxygen contents can give very different values."], "caution": "Some of these results are doubtful; see the notes after them.", "substrate": {"formula": "GdAlO3", "space_group": "Pnma", "lattice_lengths_A": [5.278, 7.403, 5.214], "face": "(001)", "cells_in_the_ending": 1, "outer_planes_before_relaxing": "O, O at 0.4 Å, O at 1.1 Å, Gd₂Al₂ at 1.5 Å (the cut goes through a plane of O₂, and leaves it partly filled, with O)", "on_the_relaxed_bare_face": "each element's outermost atom lies at a depth of 0.0 Å for O, 0.9 Å for Gd and 1.0 Å for Al", "hse06_gap_eV": 6.84, "r2scan_rvv10_gap_without_spin_orbit_coupling_eV": 5.81, "spin_orbit_coupling_included": true, "bare_ionisation_energy_eV": 8.11, "bare_electron_affinity_eV": 1.27}, "film": {"formula": "Gd2O3", "space_group": "Ia-3", "lattice_lengths_A": [10.717, 10.717, 10.717], "face": "(110)", "cells_in_the_ending": 1, "outer_planes_before_relaxing": "Gd₃O₃, GdO₃ at 0.4 Å, GdO₃ at 1.9 Å, Gd₃O₂ at 2.2 Å", "on_the_relaxed_bare_face": "each element's outermost atom lies at a depth of 0.0 Å for O and 0.0 Å for Gd", "note": "The lattice lengths are the unstrained crystal's, and the bare levels the strained film's.", "hse06_gap_eV": 5.39, "r2scan_rvv10_gap_without_spin_orbit_coupling_eV": 4.34, "spin_orbit_coupling_included": true, "bare_ionisation_energy_eV": 5.66, "bare_electron_affinity_eV": 0.27}, "fit": "1 cell of Gd₂O₃(110) on 2 of GdAlO₃(001), with [1-1-1] along [110], in 78.1 Å² and 240 atoms; the film is strained by −1.5% and −2.3% in the plane and +1.6% along its normal", "values": {"valence_offset_eV": 0.18, "conduction_offset_eV": -1.26, "work_of_separation_J_per_m2": 2.06, "shortest_distance_across_A": 2.19, "interface_dipole_eV": -2.26, "alignment": "straddling (type I), with the lower conduction edge in Gd₂O₃ and the higher valence edge in Gd₂O₃"}, "standard_errors": {}, "definitions": {"valence_offset_eV": "The film's valence edge less the substrate's.", "conduction_offset_eV": "The film's conduction edge less the substrate's.", "work_of_separation_J_per_m2": "The energy to part the interface into two relaxed slabs, with the film still strained.", "shortest_distance_across_A": "The shortest distance between an atom of the substrate and one of the film.", "interface_dipole_eV": "How far joining raises the film's levels against the substrate's, from where a common vacuum level puts them."}, "search": ["the learned potential PET-MAD, with D3's dispersion, relaxed 96 placings of 4 pairs of endings, and has a work of separation of 2.19 J/m² for this one", "GdAlO₃ ends, before relaxing and in one cell of its face, in O, O at 0.4 Å, O at 1.1 Å, Gd₂Al₂ at 1.5 Å (the cut goes through a plane of O₂, and leaves it partly filled, with O)", "Gd₂O₃ ends, before relaxing and in one cell of its face, in Gd₃O₃, GdO₃ at 0.4 Å, GdO₃ at 1.9 Å, Gd₃O₂ at 2.2 Å", "the potential has no spin, and was given Y in place of Gd"], "other_endings": ["in the same DFT with GdAlO₃ ending in O₂, O at 0.7 Å, Gd₂Al₂ at 1.1 Å, O at 1.5 Å and Gd₂O₃ ending in GdO₃, Gd₃O₂ at 0.4 Å, O at 0.6 Å, Gd₃O₃ at 2.1 Å, which ranks 0.11 J/m² behind: valence offset +0.37 eV, conduction offset −1.07 eV, dipole −1.40 eV and work of separation 1.82 J/m², with a bare ionisation energy of 7.67 eV for GdAlO₃, a bare ionisation energy of 5.89 eV for Gd₂O₃ and O–Gd nearest across (its joined cell's furthest atom, of Gd, moved 0.68 Å)", "in the same DFT with GdAlO₃ ending in O₂, O at 0.7 Å, Gd₂Al₂ at 1.1 Å, O at 1.5 Å, which ranks 0.22 J/m² behind: valence offset +0.22 eV, conduction offset −1.22 eV, dipole −1.78 eV and work of separation 1.70 J/m², with a bare ionisation energy of 7.67 eV for GdAlO₃ and Gd–O nearest across (its joined cell's furthest atom, of Gd, moved 0.70 Å)"], "bonding": "shortest distance across 2.19 Å (Gd–O, the film's atom first); contacts within 1.17 times their covalent radii and 0.7 Å of both atoms' shortest: Gd–O 7.7 per nm² at 2.19–2.72 Å, O–Gd 6.4 per nm² at 2.27–2.42 Å, Gd–Al 1.3 per nm² at 2.95 Å", "structure": {"cell_A": [[5.278, 7.403, 0.0], [-5.278, 7.403, 0.0], [0.0, 0.0, 50.4]], "symbols": "O O O Gd Al Al Gd O O O O O O Gd Al Al Gd O O O O O O Gd Al Al Gd O O O O O O Gd Al Al Gd O O O O O O Gd Al Al Gd O O O O O O Gd Al Al Gd O O O O O O Gd Al Al Gd O O O O O O Gd Al Al Gd O O O O O O Gd Al Al Gd O O O O O O Gd Al Al Gd O O O O O O Gd Al Al Gd O O O O O O Gd Al Al Gd O O O O O O Gd Al Al Gd O O O O O O Gd Al Al Gd O O O O Gd O O Gd Gd O O Gd O Gd O O O Gd Gd O O O Gd O Gd O O Gd Gd O O Gd O Gd O O O Gd Gd O O O Gd O Gd O O Gd Gd O O Gd O Gd O O O Gd Gd O O O Gd O Gd O O Gd Gd O O Gd O Gd O O O Gd Gd O O O Gd O Gd O O Gd Gd O O Gd O Gd O O O Gd Gd O O O Gd", "substrate_atoms": 140, "positions_from_the_learned_potential_A": [[-1.9, 7.52, 6.76], [1.69, 3.63, 6.83], [0.13, 5.65, 7.35], [-2.55, 9.39, 7.73], [4.94, 7.35, 7.79], [0.19, 3.82, 7.82], [2.46, 5.68, 7.67], [-0.11, 9.25, 7.95], [-1.51, 11.41, 8.71], [3.86, 6.98, 9.14], [1.07, 3.96, 9.4], [1.2, 7.17, 9.14], [-2.72, 9.27, 9.96], [-0.19, 12.97, 10.35], [-2.64, 7.4, 10.4], [2.64, 3.71, 10.39], [0.22, 1.84, 10.4], [2.72, 5.53, 10.84], [-1.08, 10.8, 11.44], [-1.15, 7.76, 11.55], [1.55, 3.37, 11.92], [-3.79, 7.72, 11.84], [0.08, 5.55, 12.59], [-2.42, 9.25, 12.93], [0.0, 0.0, 12.98], [0.0, 3.7, 12.98], [2.42, 5.55, 13.03], [-0.08, 9.25, 13.38], [-1.51, 11.4, 14.1], [3.77, 7.1, 14.1], [1.13, 4.0, 14.47], [1.13, 7.1, 14.47], [-2.72, 9.25, 15.19], [-0.22, 12.95, 15.54], [-2.64, 7.4, 15.59], [-2.64, 11.1, 15.59], [0.22, 1.85, 15.64], [2.72, 5.55, 15.99], [-1.13, 10.8, 16.71], [-1.13, 7.7, 16.71], [1.51, 3.4, 17.08], [-3.77, 7.7, 17.08], [0.08, 5.55, 17.8], [-2.42, 9.25, 18.15], [0.0, 0.0, 18.2], [0.0, 3.7, 18.2], [2.42, 5.55, 18.25], [-0.08, 9.25, 18.59], [-1.54, 11.45, 19.28], [3.71, 7.1, 19.25], [1.11, 3.94, 19.77], [1.11, 7.09, 19.7], [-2.61, 9.27, 20.38], [-0.35, 13.01, 20.66], [-2.59, 7.37, 20.86], [-2.61, 11.11, 20.92], [0.33, 1.81, 20.81], [2.65, 5.55, 21.24], [-0.83, 10.87, 21.74], [-1.03, 7.54, 21.89], [1.64, 3.26, 22.62], [-3.74, 7.8, 22.18], [0.17, 5.41, 23.05], [-2.81, 8.93, 24.08], [-5.18, 7.39, 23.15], [-0.08, 3.52, 23.25], [2.56, 5.3, 24.33], [-1.08, 7.42, 24.53], [-1.37, 10.73, 24.48], [1.68, 7.29, 24.52], [3.38, 7.52, 6.76], [1.69, 11.03, 6.83], [0.13, 13.05, 7.35], [2.73, 9.39, 7.73], [-0.34, 7.35, 7.79], [0.19, 11.22, 7.82], [-2.82, 5.68, 7.67], [-0.11, 1.84, 7.95], [-1.51, 4.01, 8.71], [-1.42, 6.98, 9.14], [1.07, 11.36, 9.4], [-4.08, 7.17, 9.14], [2.56, 9.27, 9.96], [-0.19, 5.56, 10.35], [2.64, 7.4, 10.4], [-2.63, 3.71, 10.39], [0.22, 9.24, 10.4], [-2.56, 5.53, 10.84], [-1.08, 3.4, 11.44], [4.13, 7.76, 11.55], [1.55, 10.77, 11.92], [1.49, 7.72, 11.84], [0.08, 12.95, 12.59], [2.85, 9.25, 12.93], [0.0, 7.4, 12.98], [-0.0, 11.1, 12.98], [-2.85, 5.55, 13.03], [-0.08, 1.85, 13.38], [-1.51, 4.0, 14.1], [-1.51, 7.1, 14.1], [1.13, 11.4, 14.47], [-4.15, 7.1, 14.47], [2.56, 9.25, 15.19], [-0.22, 5.55, 15.54], [2.64, 7.4, 15.59], [2.64, 11.1, 15.59], [0.22, 9.25, 15.64], [-2.56, 5.55, 15.99], [-1.13, 3.4, 16.71], [4.15, 7.7, 16.71], [1.51, 10.8, 17.08], [1.51, 7.7, 17.08], [0.08, 12.95, 17.8], [2.85, 9.25, 18.15], [0.0, 7.4, 18.2], [-0.0, 11.1, 18.2], [-2.85, 5.55, 18.25], [-0.08, 1.85, 18.59], [-1.51, 4.07, 19.25], [-1.52, 7.05, 19.33], [1.14, 11.47, 19.74], [-4.13, 7.08, 19.68], [2.47, 9.33, 20.33], [-0.17, 5.52, 20.77], [2.62, 7.46, 20.9], [-2.53, 3.7, 20.69], [0.13, 9.13, 20.76], [-2.59, 5.42, 21.44], [-1.05, 3.39, 21.76], [4.26, 7.65, 21.7], [1.38, 11.03, 23.87], [1.44, 8.05, 22.21], [-0.52, 13.07, 23.19], [2.76, 9.27, 24.6], [0.24, 7.21, 23.27], [-0.23, 11.34, 23.29], [-2.43, 5.5, 23.82], [-0.21, 1.67, 23.78], [-1.2, 3.84, 24.68], [-3.94, 6.97, 24.47], [1.35, 3.43, 43.64], [-2.64, 5.71, 43.46], [-4.09, 7.33, 43.58], [1.91, 7.09, 43.44], [-2.66, 9.11, 43.27], [2.63, 9.08, 43.24], [-1.76, 3.69, 43.39], [-1.16, 10.73, 43.06], [2.64, 5.07, 43.09], [-1.29, 7.25, 43.02], [-0.03, 3.35, 41.92], [1.2, 9.32, 41.68], [-3.64, 5.3, 41.62], [4.01, 8.8, 41.65], [-4.93, 7.23, 41.52], [0.37, 7.22, 41.61], [4.04, 5.69, 41.38], [-3.68, 9.18, 41.34], [1.19, 5.14, 41.38], [-0.02, 11.16, 41.27], [-1.22, 7.17, 39.96], [2.68, 9.33, 39.85], [-1.1, 3.69, 39.89], [-1.56, 10.77, 39.69], [2.66, 5.37, 39.62], [-2.6, 5.39, 39.61], [1.62, 7.39, 39.56], [-4.12, 7.07, 39.38], [-2.62, 8.85, 39.38], [1.31, 10.99, 39.29], [0.04, 7.01, 38.0], [-1.14, 13.0, 37.91], [3.68, 8.99, 37.9], [1.31, 5.07, 37.84], [-0.32, 3.53, 37.75], [-0.28, 10.94, 37.75], [1.31, 1.99, 37.66], [-1.58, 5.48, 37.6], [-1.13, 8.86, 37.58], [0.03, 0.06, 37.5], [1.31, 10.88, 36.15], [2.65, 5.61, 36.07], [1.15, 7.4, 36.05], [-3.66, 7.09, 35.92], [2.67, 9.09, 35.83], [-2.6, 9.09, 35.83], [-1.54, 11.09, 35.74], [-1.08, 3.38, 35.6], [-2.58, 5.17, 35.57], [4.03, 7.3, 35.5], [0.04, 10.72, 34.15], [1.2, 1.91, 34.07], [1.65, 5.29, 34.05], [-1.24, 8.78, 33.99], [0.38, 7.25, 33.9], [-4.93, 7.24, 33.9], [-1.24, 5.71, 33.81], [1.67, 9.19, 33.75], [1.21, 12.58, 33.74], [0.02, 3.76, 33.65], [4.04, 7.18, 32.3], [-2.59, 9.31, 32.23], [-1.08, 11.09, 32.21], [-1.55, 3.38, 32.06], [-2.61, 5.39, 31.98], [2.67, 5.39, 31.98], [-3.66, 7.39, 31.89], [1.15, 7.08, 31.75], [2.66, 8.87, 31.72], [1.31, 3.59, 31.65], [0.03, 14.42, 30.36], [-1.12, 5.61, 30.27], [-1.58, 8.99, 30.24], [1.3, 12.47, 30.2], [-0.31, 10.94, 30.11], [-0.29, 3.53, 30.1], [1.29, 9.4, 29.99], [3.68, 5.48, 29.93], [4.13, 8.85, 29.93], [0.03, 7.47, 29.86], [1.29, 3.47, 28.5], [-2.62, 5.61, 28.47], [-4.11, 7.43, 28.48], [1.6, 7.08, 28.25], [-2.61, 9.09, 28.2], [2.67, 9.09, 28.2], [-1.55, 3.68, 28.14], [-1.1, 10.78, 27.99], [2.67, 5.15, 27.93], [-1.25, 7.31, 27.86], [0.0, 3.28, 26.58], [1.26, 9.31, 26.38], [-3.73, 5.24, 26.63], [4.02, 8.77, 26.44], [-4.91, 7.19, 26.41], [0.36, 7.22, 26.35], [3.97, 5.66, 26.15], [-3.59, 9.21, 26.14], [1.2, 5.08, 26.08], [0.09, 11.17, 26.21]], "relaxed_positions_A": [[-1.9, 7.52, 6.76], [1.69, 3.63, 6.83], [0.13, 5.65, 7.35], [-2.55, 9.39, 7.73], [4.94, 7.35, 7.79], [0.19, 3.82, 7.82], [2.46, 5.68, 7.67], [-0.11, 9.25, 7.95], [-1.51, 11.41, 8.71], [3.86, 6.98, 9.14], [1.07, 3.96, 9.4], [1.2, 7.17, 9.14], [-2.72, 9.27, 9.96], [-0.19, 12.97, 10.35], [-2.64, 7.4, 10.4], [2.64, 3.71, 10.39], [0.22, 1.84, 10.4], [2.72, 5.53, 10.84], [-1.08, 10.8, 11.44], [-1.15, 7.76, 11.55], [1.55, 3.37, 11.92], [-3.79, 7.72, 11.84], [0.08, 5.55, 12.59], [-2.42, 9.25, 12.93], [0.0, 0.0, 12.98], [0.0, 3.7, 12.98], [2.42, 5.55, 13.03], [-0.08, 9.25, 13.38], [-1.51, 11.4, 14.1], [3.77, 7.1, 14.1], [1.13, 4.0, 14.47], [1.13, 7.1, 14.47], [-2.72, 9.25, 15.19], [-0.22, 12.95, 15.54], [-2.64, 7.4, 15.59], [-2.64, 11.1, 15.59], [0.22, 1.85, 15.64], [2.72, 5.55, 15.99], [-1.13, 10.8, 16.71], [-1.13, 7.7, 16.71], [1.51, 3.4, 17.08], [-3.77, 7.7, 17.08], [0.08, 5.55, 17.8], [-2.42, 9.25, 18.15], [0.0, 0.0, 18.2], [0.0, 3.7, 18.2], [2.42, 5.55, 18.25], [-0.08, 9.25, 18.59], [-1.51, 11.43, 19.32], [3.75, 7.12, 19.3], [1.14, 3.92, 19.76], [1.14, 7.1, 19.68], [-2.59, 9.27, 20.44], [-0.33, 13.02, 20.71], [-2.61, 7.36, 20.88], [-2.6, 11.11, 20.93], [0.28, 1.81, 20.83], [2.61, 5.54, 21.27], [-0.86, 10.89, 21.79], [-1.08, 7.52, 21.98], [1.62, 3.27, 22.64], [-3.77, 7.76, 22.19], [0.16, 5.41, 23.12], [-2.8, 8.94, 24.1], [-5.19, 7.38, 23.2], [-0.1, 3.51, 23.31], [2.53, 5.29, 24.29], [-1.08, 7.44, 24.59], [-1.37, 10.73, 24.53], [1.67, 7.29, 24.55], [3.38, 7.52, 6.76], [1.69, 11.03, 6.83], [0.13, 13.05, 7.35], [2.73, 9.39, 7.73], [-0.34, 7.35, 7.79], [0.19, 11.22, 7.82], [-2.82, 5.68, 7.67], [-0.11, 1.84, 7.95], [-1.51, 4.01, 8.71], [-1.42, 6.98, 9.14], [1.07, 11.36, 9.4], [-4.08, 7.17, 9.14], [2.56, 9.27, 9.96], [-0.19, 5.56, 10.35], [2.64, 7.4, 10.4], [-2.63, 3.71, 10.39], [0.22, 9.24, 10.4], [-2.56, 5.53, 10.84], [-1.08, 3.4, 11.44], [4.13, 7.76, 11.55], [1.55, 10.77, 11.92], [1.49, 7.72, 11.84], [0.08, 12.95, 12.59], [2.85, 9.25, 12.93], [0.0, 7.4, 12.98], [0.0, 11.1, 12.98], [-2.85, 5.55, 13.03], [-0.08, 1.85, 13.38], [-1.51, 4.0, 14.1], [-1.51, 7.1, 14.1], [1.13, 11.4, 14.47], [-4.15, 7.1, 14.47], [2.56, 9.25, 15.19], [-0.22, 5.55, 15.54], [2.64, 7.4, 15.59], [2.64, 11.1, 15.59], [0.22, 9.25, 15.64], [-2.56, 5.55, 15.99], [-1.13, 3.4, 16.71], [4.15, 7.7, 16.71], [1.51, 10.8, 17.08], [1.51, 7.7, 17.08], [0.08, 12.95, 17.8], [2.85, 9.25, 18.15], [0.0, 7.4, 18.2], [0.0, 11.1, 18.2], [-2.85, 5.55, 18.25], [-0.08, 1.85, 18.59], [-1.48, 4.05, 19.28], [-1.49, 7.07, 19.38], [1.15, 11.44, 19.72], [-4.11, 7.1, 19.67], [2.49, 9.33, 20.38], [-0.12, 5.53, 20.8], [2.61, 7.47, 20.93], [-2.53, 3.7, 20.7], [0.08, 9.13, 20.78], [-2.63, 5.43, 21.4], [-1.09, 3.42, 21.84], [4.22, 7.65, 21.79], [1.39, 11.03, 23.89], [1.39, 8.0, 22.21], [-0.52, 13.07, 23.23], [2.76, 9.27, 24.64], [0.22, 7.22, 23.32], [-0.23, 11.34, 23.34], [-2.4, 5.51, 23.76], [-0.18, 1.67, 23.85], [-1.19, 3.86, 24.73], [-3.94, 6.96, 24.51], [1.35, 3.43, 43.86], [-2.64, 5.71, 43.68], [-4.1, 7.33, 43.79], [1.91, 7.09, 43.65], [-2.66, 9.11, 43.48], [2.63, 9.09, 43.46], [-1.76, 3.69, 43.61], [-1.16, 10.74, 43.28], [2.64, 5.08, 43.3], [-1.3, 7.25, 43.24], [-0.03, 3.35, 42.14], [1.2, 9.32, 41.9], [-3.64, 5.3, 41.84], [4.01, 8.81, 41.86], [-4.94, 7.24, 41.74], [0.37, 7.22, 41.82], [4.04, 5.69, 41.59], [-3.69, 9.18, 41.55], [1.19, 5.15, 41.6], [-0.02, 11.16, 41.49], [-1.22, 7.17, 40.18], [2.68, 9.33, 40.06], [-1.1, 3.7, 40.1], [-1.56, 10.78, 39.91], [2.66, 5.38, 39.83], [-2.6, 5.39, 39.82], [1.62, 7.39, 39.78], [-4.12, 7.07, 39.6], [-2.62, 8.85, 39.59], [1.31, 10.99, 39.51], [0.04, 7.02, 38.22], [-1.14, 13.01, 38.13], [3.68, 8.99, 38.11], [1.31, 5.07, 38.05], [-0.32, 3.54, 37.97], [-0.28, 10.94, 37.96], [1.31, 2.0, 37.87], [-1.59, 5.49, 37.82], [-1.13, 8.87, 37.8], [0.03, 0.06, 37.71], [1.31, 10.89, 36.37], [2.65, 5.61, 36.29], [1.15, 7.4, 36.27], [-3.67, 7.09, 36.13], [2.67, 9.09, 36.04], [-2.61, 9.1, 36.04], [-1.55, 11.1, 35.95], [-1.08, 3.38, 35.81], [-2.58, 5.17, 35.79], [4.03, 7.3, 35.72], [0.03, 10.73, 34.37], [1.2, 1.92, 34.28], [1.65, 5.3, 34.26], [-1.25, 8.79, 34.21], [0.38, 7.25, 34.12], [-4.93, 7.25, 34.12], [-1.24, 5.71, 34.03], [1.67, 9.2, 33.97], [1.21, 12.58, 33.95], [0.02, 3.77, 33.86], [4.04, 7.19, 32.52], [-2.59, 9.32, 32.44], [-1.08, 11.1, 32.42], [-1.55, 3.39, 32.28], [-2.61, 5.39, 32.19], [2.67, 5.39, 32.19], [-3.66, 7.39, 32.11], [1.14, 7.09, 31.96], [2.65, 8.87, 31.94], [1.3, 3.6, 31.87], [0.03, 14.42, 30.52], [-1.12, 5.6, 30.45], [-1.6, 8.99, 30.4], [1.3, 12.48, 30.37], [-0.33, 10.95, 30.27], [-0.28, 3.53, 30.26], [1.3, 9.4, 30.16], [3.66, 5.5, 30.09], [4.12, 8.87, 30.09], [0.03, 7.46, 30.01], [1.3, 3.49, 28.62], [-2.63, 5.61, 28.61], [-4.13, 7.44, 28.6], [1.59, 7.08, 28.38], [-2.61, 9.09, 28.32], [2.67, 9.1, 28.32], [-1.53, 3.69, 28.27], [-1.06, 10.79, 28.12], [2.69, 5.17, 28.01], [-1.25, 7.29, 28.0], [0.0, 3.28, 26.66], [1.27, 9.29, 26.45], [-3.71, 5.23, 26.73], [4.01, 8.77, 26.52], [-4.9, 7.2, 26.47], [0.35, 7.21, 26.42], [3.97, 5.67, 26.2], [-3.56, 9.21, 26.22], [1.21, 5.1, 26.15], [0.08, 11.17, 26.27]], "largest_force_eV_per_A": 0.049}, "notes_on_the_results": {"warnings": ["GdAlO₃'s bare levels, and so the dipole, are those of its partly filled plane, and may be far from a real surface's. So may the line-up, where the crystals hardly bond.", "The joined cell has rearranged, moving an atom of O in GdAlO₃ by 2.2 Å, and another search could end elsewhere.", "The crystals have begun to react or mix, and the values include that. These atoms have lost at least half of their shortest bonds to their own crystal, and are bonded to the other: 2 O of GdAlO₃ (from Al to Gd)."]}, "run_times": ["structure search with the learned potential PET-MAD and D3 (240 atoms): 996 s on 16 vCPUs (AMD EPYC).", "r²SCAN+rVV10 potentials and edges of a bulk crystal in our DFT code, 2 runs (20 to 40 atoms): 5 to 15 s each on 16 vCPUs (AMD EPYC).", "HSE06 band edges of a bulk crystal in our DFT code (20 atoms): 28 s on 16 vCPUs (AMD EPYC).", "HSE06 band edges of a bulk crystal in our DFT code (40 atoms): 206 s on 60 vCPUs (AMD EPYC).", "r²SCAN+rVV10 relaxation of a slab in our DFT code, 8 runs (100 to 240 atoms): 267 to 3,838 s each on 16 vCPUs (AMD EPYC).", "r²SCAN+rVV10 single point of a slab in our DFT code, 3 runs (240 atoms): 543 to 722 s each on 60 vCPUs (AMD EPYC, Intel Xeon).", "r²SCAN+rVV10 single point of a slab in our DFT code, 4 runs (100 to 140 atoms): 319 to 463 s each on 16 vCPUs (AMD EPYC)."]}